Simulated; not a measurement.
{"series": "Co clusters on bare TiC(100)", "what_changes": "the number of atoms", "about": "These values are gathered from the members' own records, and the series may have further members that aren't given here. A pair of members is compared in the methods that have both. The methods disagree on it if two put it in opposite orders, each by more than any stated margin, and it's otherwise too close to tell if one is within that margin. Signs are counted likewise. A percentage is null where the mean size is within the margin. Agreement between methods doesn't show that they're right.", "quantities": [{"quantity": "binding of the last atom, against a lone adatom, in eV", "methods_and_checks": ["Slab DFT in our DFT code, on the lowest flat and heaped clusters that a search with learned potentials and DFT found. Each semilocal method relaxed those, and any hybrid's or VASP's values are single points. A positive binding is a gain. One that breaks or much stretches a bond of the slab counts as reacted, and is used only where no other was found, or where most clusters react. A cluster is heaped if an atom sits on top of others, or stands over 1.2 Å above one and clearly further from the slab, so an upright one counts. Any other is called flat, and can be tilted, puckered or even three-dimensional. Either may be a saddle. This method missed our own marks against measurements. In r²SCAN+rVV10, dimers' binding on metals had a median error of 47% (0.09 eV; always guessing the measured median gives 34%), too strong in 6 of 14, with the right sign in 10 of 11 changes over 0.1 eV. Lone atoms' binding, nearly all on metals, had a median error of 26% (0.53 eV; always guessing the measured median gives 15%), too strong in 21 of 26, with the right sign in 48 of 62 changes over 0.1 eV. Whether the flat cluster of six is the lower gave the observed wetting in 50 of 59 pairs, and wrongly said 'wets' in 9 and 'does not wet' in 0, while guessing that metals alone are wetted gets 50. No nitride, silica or passivated face was among these. The search can miss a form's lowest cluster, and the slab, its mesh or a sheet's cell can be too small. A search of twice the effort from another seed, on 25 random pairs whose surface mostly stays intact, ended over 0.1 eV lower for 8 of 129 structures and as much higher for 1 (by at most 1.2 eV, or 11% of that one's binding against free atoms). It found 6 forms that the first hadn't, and missed 3. With a denser mesh (and a metal one layer thicker) or a wider sheet, the binding per atom of 12 clusters of four against free atoms moved by at most 0.09 eV (2%). Heaped less flat moved by at most 0.11 eV (10% of its mean size), but for one case whose new search missed the lowest heap, by 2.0 eV."], "members": [{"member": "2 atoms", "r²SCAN+rVV10": 0.88, "RPBE": 0.71}, {"member": "3 atoms", "r²SCAN+rVV10": 1.21, "RPBE": 1.09}, {"member": "4 atoms", "note": "A reacted structure lies 0.4 eV lower in r²SCAN+rVV10. Its own record lists doubts.", "r²SCAN+rVV10": 1.44, "RPBE": 1.57}, {"member": "5 atoms", "note": "Its own record lists doubts.", "r²SCAN+rVV10": 0.98, "RPBE": 1.03}, {"member": "6 atoms", "note": "Its own record lists doubts.", "r²SCAN+rVV10": 1.32, "RPBE": 0.75}], "agreement": {"margin": 0.05, "RPBE against r²SCAN+rVV10": {"on_each_member's_sign": {"agree": 5, "disagree": 0}, "on_each_pair's_order": {"agree": 7, "disagree": 2, "too_close_to_tell": 1}, "mean_difference": -0.136, "mean_absolute_difference_as_percent_of_the_mean_size": 17.8, "mean_absolute_difference_in_changes_between_members_as_percent_of_their_mean_size": 111.0}}}, {"quantity": "energy per atom over the bulk metal, in eV", "methods_and_checks": ["Slab DFT in our DFT code, on the lowest flat and heaped clusters that a search with learned potentials and DFT found. Each semilocal method relaxed those, and any hybrid's or VASP's values are single points. A positive binding is a gain. One that breaks or much stretches a bond of the slab counts as reacted, and is used only where no other was found, or where most clusters react. A cluster is heaped if an atom sits on top of others, or stands over 1.2 Å above one and clearly further from the slab, so an upright one counts. Any other is called flat, and can be tilted, puckered or even three-dimensional. Either may be a saddle. This method missed our own marks against measurements. In r²SCAN+rVV10, dimers' binding on metals had a median error of 47% (0.09 eV; always guessing the measured median gives 34%), too strong in 6 of 14, with the right sign in 10 of 11 changes over 0.1 eV. Lone atoms' binding, nearly all on metals, had a median error of 26% (0.53 eV; always guessing the measured median gives 15%), too strong in 21 of 26, with the right sign in 48 of 62 changes over 0.1 eV. Whether the flat cluster of six is the lower gave the observed wetting in 50 of 59 pairs, and wrongly said 'wets' in 9 and 'does not wet' in 0, while guessing that metals alone are wetted gets 50. No nitride, silica or passivated face was among these. The search can miss a form's lowest cluster, and the slab, its mesh or a sheet's cell can be too small. A search of twice the effort from another seed, on 25 random pairs whose surface mostly stays intact, ended over 0.1 eV lower for 8 of 129 structures and as much higher for 1 (by at most 1.2 eV, or 11% of that one's binding against free atoms). It found 6 forms that the first hadn't, and missed 3. With a denser mesh (and a metal one layer thicker) or a wider sheet, the binding per atom of 12 clusters of four against free atoms moved by at most 0.09 eV (2%). Heaped less flat moved by at most 0.11 eV (10% of its mean size), but for one case whose new search missed the lowest heap, by 2.0 eV."], "members": [{"member": "2 atoms", "r²SCAN+rVV10": 1.49, "RPBE": 1.43}, {"member": "3 atoms", "r²SCAN+rVV10": 1.24, "RPBE": 1.18}, {"member": "4 atoms", "note": "A reacted structure lies 0.4 eV lower in r²SCAN+rVV10. Its own record lists doubts.", "r²SCAN+rVV10": 1.05, "RPBE": 0.94}, {"member": "5 atoms", "note": "Its own record lists doubts.", "r²SCAN+rVV10": 1.03, "RPBE": 0.9}, {"member": "6 atoms", "note": "Its own record lists doubts.", "r²SCAN+rVV10": 0.96, "RPBE": 0.92}], "agreement": {"margin": 0.04, "RPBE against r²SCAN+rVV10": {"on_each_member's_sign": {"agree": 5, "disagree": 0}, "on_each_pair's_order": {"agree": 7, "disagree": 0, "too_close_to_tell": 3}, "mean_difference": -0.08, "mean_absolute_difference_as_percent_of_the_mean_size": 6.9, "mean_absolute_difference_in_changes_between_members_as_percent_of_their_mean_size": 18.1}}}, {"quantity": "heaped less flat, for the whole cluster (positive if flat is lower), in eV", "methods_and_checks": ["Slab DFT in our DFT code, on the lowest flat and heaped clusters that a search with learned potentials and DFT found. Each semilocal method relaxed those, and any hybrid's or VASP's values are single points. A positive binding is a gain. One that breaks or much stretches a bond of the slab counts as reacted, and is used only where no other was found, or where most clusters react. A cluster is heaped if an atom sits on top of others, or stands over 1.2 Å above one and clearly further from the slab, so an upright one counts. Any other is called flat, and can be tilted, puckered or even three-dimensional. Either may be a saddle. This method missed our own marks against measurements. In r²SCAN+rVV10, dimers' binding on metals had a median error of 47% (0.09 eV; always guessing the measured median gives 34%), too strong in 6 of 14, with the right sign in 10 of 11 changes over 0.1 eV. Lone atoms' binding, nearly all on metals, had a median error of 26% (0.53 eV; always guessing the measured median gives 15%), too strong in 21 of 26, with the right sign in 48 of 62 changes over 0.1 eV. Whether the flat cluster of six is the lower gave the observed wetting in 50 of 59 pairs, and wrongly said 'wets' in 9 and 'does not wet' in 0, while guessing that metals alone are wetted gets 50. No nitride, silica or passivated face was among these. The search can miss a form's lowest cluster, and the slab, its mesh or a sheet's cell can be too small. A search of twice the effort from another seed, on 25 random pairs whose surface mostly stays intact, ended over 0.1 eV lower for 8 of 129 structures and as much higher for 1 (by at most 1.2 eV, or 11% of that one's binding against free atoms). It found 6 forms that the first hadn't, and missed 3. With a denser mesh (and a metal one layer thicker) or a wider sheet, the binding per atom of 12 clusters of four against free atoms moved by at most 0.09 eV (2%). Heaped less flat moved by at most 0.11 eV (10% of its mean size), but for one case whose new search missed the lowest heap, by 2.0 eV."], "members": [{"member": "3 atoms", "r²SCAN+rVV10": 1.76, "RPBE": 1.22}, {"member": "4 atoms", "note": "A reacted structure lies 0.4 eV lower in r²SCAN+rVV10. Its own record lists doubts.", "r²SCAN+rVV10": 0.96, "RPBE": 0.9}, {"member": "5 atoms", "note": "Its own record lists doubts.", "r²SCAN+rVV10": -0.12, "RPBE": -0.46}, {"member": "6 atoms", "note": "Its own record lists doubts.", "r²SCAN+rVV10": 0.4, "RPBE": 0.09}], "agreement": {"margin": 0.05, "RPBE against r²SCAN+rVV10": {"on_each_member's_sign": {"agree": 4, "disagree": 0}, "on_each_pair's_order": {"agree": 6, "disagree": 0}, "mean_difference": -0.312, "mean_absolute_difference_as_percent_of_the_mean_size": 38.6, "mean_absolute_difference_in_changes_between_members_as_percent_of_their_mean_size": 23.7}}}]}